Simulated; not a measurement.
{"material": "amorphous Sb₁₈As₁₁Ge₁₀Se₆₁", "family": "chalcogenide glasses", "design": {"Ge": 10, "As": 11, "Sb": 18, "Si": 0, "Ga": 0, "chalcogens": {"Se": 100}}, "nominal_atomic_percent": {"Sb": 18, "As": 11, "Ge": 10, "Se": 61.0}, "method": "One small cell of this glass, which a learned potential quenched from the melt. r²SCAN-D3 in the DFT code relaxed the atoms without spin, in a cell whose volume the potential had set, and HSE06 was run on the result. A gap lies between a cell's highest filled and lowest empty levels at Γ. The gap without tail states leaves about four orbitals per hundred atoms out of each band. The formation energy is from the elements' crystals, with no correction. The quench is many orders of magnitude faster than any real melt's, and the glass has no hydrogen or pores, so a deposited film may be denser or lighter. This composition may crystallise or unmix when it is really melted. In tests r²SCAN-D3 lowered the potential's resting cells by 20 to 75 meV/atom, so the potential's structures are approximate.", "check_against_measurements": "None of these values has been checked against measurements.", "atoms_in_the_cell": {"As": 9, "Ge": 8, "Sb": 13, "Se": 48}, "shows_crystalline_order": false, "formation_energy_ev_per_atom": -0.149, "r2scan_gap_ev": 1.274, "r2scan_gap_without_tail_states_ev": 1.715, "hse06_gap_ev": 1.708, "hse06_gap_without_tail_states_ev": 2.191, "relaxation": {"converged": true, "steps": 10, "energy_change_ev": -1.281, "largest_force_left_ev_per_angstrom": 0.052}, "structure_from_the_learned_potential": {"cubic_cell_side_angstrom": 13.416, "positions_angstrom": {"As": [[6.474, 9.351, 5.048], [6.358, 3.405, 9.21], [4.024, 12.617, 8.757], [11.031, 11.902, 10.65], [3.746, 5.661, 8.645], [5.822, 2.926, 12.786], [5.767, 1.214, 2.793], [0.067, 6.646, 5.165], [8.595, 8.733, 8.712]], "Ge": [[9.153, 2.488, 4.846], [8.135, 12.402, 4.326], [0.638, 12.43, 9.7], [11.141, 11.085, 2.363], [6.721, 11.423, 9.929], [0.517, 11.617, 3.653], [0.527, 3.186, 13.394], [0.124, 5.301, 11.112]], "Sb": [[4.656, 7.549, 2.433], [4.735, 8.095, 7.96], [2.153, 4.698, 3.139], [8.375, 5.375, 2.448], [4.454, 8.536, 12.215], [8.354, 0.22, 12.398], [12.225, 2.271, 9.866], [2.863, 11.136, 0.766], [11.857, 7.42, 8.775], [11.262, 7.279, 1.186], [10.673, 4.377, 7.073], [3.137, 0.181, 5.489], [4.792, 3.802, 6.962]], "Se": [[11.44, 2.458, 5.481], [8.147, 13.304, 9.813], [8.186, 2.811, 12.323], [0.213, 4.418, 8.903], [12.156, 10.135, 4.297], [1.089, 7.098, 3.031], [1.125, 8.211, 6.713], [2.109, 8.81, 13.324], [11.994, 12.982, 8.594], [0.559, 0.076, 5.114], [1.353, 4.647, 5.611], [6.663, 7.324, 6.408], [11.885, 3.843, 12.192], [5.35, 0.781, 0.429], [13.192, 11.022, 11.362], [10.971, 0.368, 12.193], [7.819, 9.556, 10.886], [7.092, 8.344, 2.928], [8.682, 10.323, 5.347], [5.345, 10.334, 0.455], [2.676, 10.673, 3.343], [10.091, 9.616, 0.85], [3.312, 8.431, 5.818], [5.952, 12.259, 3.383], [5.671, 5.572, 10.072], [13.318, 3.311, 2.216], [5.797, 11.235, 7.716], [12.781, 7.533, 11.22], [3.457, 1.628, 3.335], [10.481, 6.487, 3.529], [9.85, 2.815, 8.957], [10.778, 9.764, 8.455], [4.635, 11.891, 10.983], [4.804, 5.285, 3.675], [2.932, 2.044, 7.355], [4.898, 2.188, 10.658], [9.729, 13.001, 2.666], [9.052, 2.789, 2.496], [2.1, 11.216, 8.275], [1.225, 0.952, 12.886], [9.281, 6.014, 0.096], [8.319, 4.441, 5.925], [9.452, 6.606, 9.449], [2.004, 4.827, 12.485], [5.293, 6.496, 0.147], [13.098, 12.19, 1.501], [1.672, 1.04, 10.55], [8.0, 0.71, 5.957]]}}, "structure_relaxed_by_dft": {"cubic_cell_side_angstrom": 13.416, "positions_angstrom": {"As": [[6.381, 9.308, 4.869], [6.39, 3.258, 9.315], [4.239, 12.727, 8.87], [11.134, 12.013, 10.618], [3.837, 5.535, 8.7], [5.894, 3.134, 12.956], [5.675, 1.384, 2.861], [0.166, 6.344, 5.155], [8.506, 8.652, 8.811]], "Ge": [[9.161, 2.506, 4.737], [8.125, 12.453, 4.277], [0.767, 12.499, 9.633], [11.194, 10.979, 2.444], [6.744, 11.356, 10.097], [0.534, 11.558, 3.708], [0.352, 3.174, 13.408], [0.139, 5.386, 11.083]], "Sb": [[4.602, 7.398, 2.388], [4.644, 7.939, 7.865], [2.181, 4.5, 2.915], [8.282, 5.5, 2.815], [4.341, 8.633, 12.182], [8.431, 0.352, 12.458], [12.174, 2.361, 10.009], [2.707, 11.157, 0.749], [11.787, 7.315, 8.682], [11.12, 7.193, 1.202], [10.812, 4.395, 6.896], [3.151, 0.065, 5.476], [4.778, 3.607, 7.074]], "Se": [[11.473, 2.491, 5.288], [8.093, 13.297, 9.908], [8.231, 2.913, 12.32], [0.34, 4.414, 8.936], [12.248, 9.993, 4.336], [1.106, 6.978, 3.06], [1.062, 8.006, 6.713], [1.971, 8.832, 13.328], [12.082, 12.97, 8.558], [0.576, 13.324, 5.284], [1.496, 4.356, 5.446], [6.62, 7.363, 6.255], [11.81, 4.025, 12.152], [5.376, 0.975, 0.476], [13.306, 11.172, 11.356], [11.052, 0.529, 12.164], [7.813, 9.482, 11.047], [7.066, 8.327, 2.799], [8.534, 10.358, 5.316], [5.219, 10.37, 0.507], [2.709, 10.71, 3.343], [10.04, 9.623, 0.95], [3.169, 8.58, 5.832], [5.983, 12.394, 3.24], [6.072, 5.66, 9.704], [13.161, 2.911, 2.146], [5.956, 11.273, 7.842], [13.014, 7.653, 10.968], [3.253, 1.422, 3.255], [10.552, 6.512, 3.628], [9.945, 3.02, 8.945], [10.68, 9.647, 8.388], [4.693, 11.939, 11.131], [4.87, 5.054, 3.399], [2.783, 1.929, 7.331], [4.753, 2.529, 10.88], [9.956, 12.983, 2.854], [8.849, 2.812, 2.45], [2.319, 11.35, 8.266], [1.296, 1.05, 12.779], [8.883, 6.236, 0.336], [8.39, 4.448, 5.928], [9.378, 6.509, 9.451], [1.823, 4.963, 12.705], [5.182, 6.55, 0.009], [13.089, 12.176, 1.573], [1.926, 1.029, 10.487], [7.96, 0.787, 5.877]]}}, "run_times": ["a learned potential's quench at 0.5 K/ps in LAMMPS, 4 melts to a run, 4 runs (400 atoms): 6,147 to 6,396 s each on 4 vCPUs (AMD EPYC).", "a learned potential's quench of 6 small cells in LAMMPS (82 atoms): 370 s on 4 vCPUs (AMD EPYC).", "r²SCAN-D3 relaxation, 6 runs (78 to 82 atoms): 154 to 509 s each on 16 vCPUs (Intel Xeon).", "r²SCAN-D3 single point, 6 runs (78 to 82 atoms): 17 to 25 s each on 16 vCPUs (Intel Xeon).", "HSE06 single point, 6 runs (78 to 82 atoms): 56 to 78 s each on 16 vCPUs (Intel Xeon)."]}